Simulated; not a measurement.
{"formula": "Y5Si4", "space_group": "P4_12_12", "property": "magnetic ground state among collinear orders", "method": {"name": "r²SCAN", "program": "dft", "known_error": "On metals with no moment on V to Ni or in an f shell in our tests, it told rightly whether a magnet has a net moment or is an antiferromagnet in 4 of 7, gave moments to 7 of 18 that have no magnetic order, and made weak magnets' moments several times too large. Its competing phases and elements may have used any of our builds. Put on one zero, their energies agreed within 0.13 meV per atom in nine of ten, but about one magnetic run in fifty ended in another state."}, "notes": ["The moments are spins alone, and a site's is that within a sphere whose radius is about 0.4 of its atom's shortest bond.", "A label such as Y1 counts that element's sites, in the structure's order.", "The polarisation is averaged over about 0.1 eV."], "caution": "Some of these results are doubtful; see the notes after them.", "structure": {"cell": {"a": 7.682, "c": 14.254}, "sites": [["Y", "4a", 0.1849, 0.1849, 0], ["Y", "8b", 0.0093, 0.6323, 0.7052], ["Y", "8b", 0.0132, 0.1352, 0.6232], ["Si", "8b", 0.0655, 0.2917, 0.8105], ["Si", "8b", 0.1615, 0.8004, 0.9407]], "relaxed_in": "r²SCAN", "starting_structure": "a guess, made by putting other elements into another crystal's structure, and relaxing or resizing it with learned potentials"}, "values": {"magnetic_order": "ferromagnetic", "kind_of_order_is_decided_in_this_method": false, "net_moment_μB_per_formula_unit": 1.02, "magnetisation_T": 0.056, "site_moments_μB": {"Y1": 0.12, "Y2": 0.08, "Y3": 0.06}, "spin_polarisation_at_fermi_level_percent": 1, "list_of_orders": [{"order": "parallel spins", "energy_meV_per_magnetic_atom": 0}, {"order": "no moments", "energy_meV_per_magnetic_atom": 0.8}]}, "ground_state": {"method": "r²SCAN", "program": "dft", "energy_above_hull_meV_per_atom": 11}, "notes_on_the_results": {"notes": ["By their coarse meshes of k-points, the list's energies can be several meV off.", "The magnetic order is undecided, since the lowest states are too close to rank with confidence. One of them has no moments, and the values are for another. DFT often gives a metal weak moments that the real one lacks, so this one's may not be real.", "No state is clearly lower than this one, of those found from 11 collinear starts. The list's distances and energies, per Y, are from rougher runs with fewer k-points, on the structure relaxed from parallel spins. With the two compared states relaxed and with the full k-points, the best other state lies 0.1 meV per Y higher. One rougher run, whose opposed spins are slight within the atomic spheres, ended 0.5 meV per Y above parallel spins, and isn't counted among the other states."]}}